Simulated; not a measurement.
{"title": "Diffusion of Zn through TaSi₂, as an interstitial", "series": ["Guests in TaSi₂, between the sites", "Zn in silicides, between the sites"], "method": "Plane-wave PAW DFT in our DFT code, in a neutral periodic cell of the ideal crystal, of fixed size, at 0 K, with no zero-point energy or spin–orbit coupling. The learned potential PET-OMat-S 1.0 proposed starting structures, and gives none of the values. r²SCAN relaxed them with quicker settings: a 2×2×2 k-mesh, a smearing of 0.2 eV, coarser grids, larger cores for a host's late metals, and plane waves that fade out around 390 eV. r²SCAN's energies are single points at those structures, on a 5×5×5 mesh (interpolated from a coarser one) with that cutoff at 390 eV and a search for lower electronic and magnetic states, and are extrapolated from a smearing of 0.1 eV to none. PBEsol, RPBE and optB86b-vdW gave single points on the coarse mesh, with spin only where r²SCAN has moments and with those structures stretched to each one's own lattice, and take r²SCAN's correction for the mesh. Tantalum has 13 valence electrons.", "search": "The potential found 11 forms and tried 42 paths between them. r²SCAN then made 12 relaxations, screened the saddles that could matter by single points, and made 5 climbing-image elastic bands, from bent starts. No saddle's vibrations were calculated. The search lets the guest push out a host atom that stays near, but adds no other defect to the ideal crystal. This is diffusion through the perfect lattice, while in a real film grain boundaries are often much faster.", "definitions": "The migration barrier is the highest saddle of the lowest path found on which the guest can travel without end, over the defect's lowest form. The highest saddle over the guest's own element is the solution energy plus the barrier. The guest comes from hexagonal close-packed Zn. A relaxation volume is by how much the defect would swell the crystal at a fixed shape (which the bulk modulus also assumes), and directions are on the conventional cell's three axes.", "known_errors": "Interstitials' barriers in compounds haven't been checked against measurements. In tests, a final mesh 1.6 times as dense moved 9 barriers by 0.01 eV on average (0.4% of their size, and 0.03 eV at most), and 21 vacancies' formation energies by 0.03 eV on average (1.4% of their size, and 0.13 eV at most). Cells of twice the size moved 14 barriers by 0.09 eV on average (3.0% of their size, and 0.39 eV at most), and 12 vacancies' formation energies by 0.07 eV on average (2.3% of their size, and 0.29 eV at most). VASP in our DFT code's place moved 7 barriers by 0.01 eV on average (0.3% of their size, and 0.02 eV at most), and 4 vacancies' formation energies by 0.01 eV on average (0.3% of their size, and 0.02 eV at most). The search can miss a lower path or form. Of 53 routes that a test searched again, twice as hard and with other potentials, 4 ended with a saddle or a resting form over 0.1 eV lower, and 2 with one that much higher, by up to 23% of the barrier. ", "host": {"name": "TaSi₂", "structure": "CrSi₂ type", "space_group": "P6_222 (180)", "r²SCAN lattice constants, Å": [4.777, 4.777, 6.556], "r²SCAN bulk modulus, GPa": 196, "supercell": "162 sites, at least 13.11 Å from their images", "formation energy, eV per atom": {"r²SCAN": -0.46, "PBEsol": -0.58, "RPBE": -0.44, "optB86b-vdW": -0.45}, "r²SCAN mean Bader charges, e": {"Ta": 0.94, "Si": -0.47}, "r²SCAN chemical potentials, in eV from the pure elements'": {"Ta-rich": {"Ta": 0.0, "Si": -0.69}, "Si-rich": {"Ta": -1.38, "Si": 0.0}}}, "values": {"migration barrier, eV": {"r²SCAN": 0.85, "PBEsol": 0.8, "RPBE": 0.69, "optB86b-vdW": 0.77}, "solution energy, eV": {"r²SCAN": 3.93, "PBEsol": 3.94, "RPBE": 4.0, "optB86b-vdW": 3.86}, "highest saddle over the guest's own element, eV": {"r²SCAN": 4.78, "PBEsol": 4.74, "RPBE": 4.69, "optB86b-vdW": 4.63}, "directions": "That barrier is for travel along [1 0 0] or any equivalent.", "migration barrier in all three dimensions, eV": {"r²SCAN": 1.54, "PBEsol": 1.49, "RPBE": 1.38, "optB86b-vdW": 1.45}, "agreement": "r²SCAN, PBEsol, RPBE and optB86b-vdW put the migration barrier from 0.69 to 0.85 eV, a spread of 19% of r²SCAN's value."}, "rates": {"about": "Each is log₁₀ of a rate in s⁻¹, as ν exp(−E/kT) with that functional's energy. ν is 4.6 THz, the frequency in a sine-shaped well of the limiting hop's r²SCAN height, length and mass. That leaves out the entropy and the number of equivalent hops, which can add two or more decades, and an error of 0.1 eV is 0.75 decades at 400 °C.", "one interstitial's passages over the highest saddle": {"100 °C": {"r²SCAN": 1.2, "PBEsol": 1.9, "RPBE": 3.3, "optB86b-vdW": 2.3}, "400 °C": {"r²SCAN": 6.3, "PBEsol": 6.7, "RPBE": 7.5, "optB86b-vdW": 6.9}, "800 °C": {"r²SCAN": 8.7, "PBEsol": 8.9, "RPBE": 9.4, "optB86b-vdW": 9.1}}}, "the lowest form, in r²SCAN": {"form": "The guest lies off the sites, 1.71 Å from the nearest.", "guest's nearest atoms' distances, Å": {"Si": [2.18, 2.18, 2.18, 2.18], "Ta": [2.67, 2.67, 2.68, 2.68]}, "guest's Bader charge, e": -1.1, "guest's Bader volume, Å³": 13.7, "guest's moment, μB": 0.0, "relaxation volume, Å³": 18.6, "atoms around the guest (x y z from it, Å)": "Si -1.34 -1.05 1.36; Si -1.34 1.05 -1.36; Si 1.34 1.05 1.36; Si 1.34 -1.05 -1.36; Ta -1.19 2.12 1.12; Ta 1.19 -2.12 1.12; Ta -1.19 -2.12 -1.13; Ta 1.19 2.12 -1.13"}, "the highest saddle, in r²SCAN": {"on a hop in which": "the guest moves 1.55 Å and an atom of Si moves 1.21 Å", "guest's nearest atoms' distances, Å": {"Si": [2.18, 2.22, 2.31, 2.53], "Ta": [2.51, 2.6, 2.74]}, "guest's moment, μB": 0.0, "relaxation volume, Å³": 18.2, "atoms around the guest (x y z from it, Å)": "Si 1.71 -0.34 -1.31; Si -0.70 1.06 1.82; Si -1.86 -1.23 -0.61; Ta -1.82 1.63 -0.57; Si -0.52 -1.86 1.65; Ta 1.94 -0.52 1.65; Ta 0.65 -2.60 -0.58; Si 0.72 2.94 -0.55; Si -1.66 0.18 -2.73; Ta 0.69 1.55 -2.76; Si 0.45 -1.26 -2.96; Si 1.87 2.30 1.62; Ta -2.92 -0.48 1.65"}, "path": {"about": "Energies here are r²SCAN's with the quicker settings, over form A, which is the lowest with the final ones. These hops can be repeated without end, and each round advances the guest by 4.78 Å along [1 0 0] on average.", "forms": {"A": {"energy, eV": 0.0, "form": "The guest lies off the sites, 1.71 Å from the nearest."}, "B": {"energy, eV": 0.68, "form": "The guest is on a site of Si, 0.52 Å from its centre. An atom of Si lies off the sites, 2.16 Å from the guest."}, "C": {"energy, eV": 0.22, "form": "The guest lies off the sites, 1.79 Å from the nearest."}}, "hops": [{"from": "A", "to": "B", "in which": "the guest moves 1.55 Å and an atom of Si moves 1.21 Å", "top, eV": 0.86}, {"from": "B", "to": "C", "in which": "an atom of Si moves 1.45 Å and the guest moves 1.35 Å", "top, eV": 0.67}, {"from": "C", "to": "B", "in which": "an atom of Si moves 1.45 Å and the guest moves 1.35 Å", "top, eV": 0.67}, {"from": "B", "to": "A", "in which": "the guest moves 1.55 Å and an atom of Si moves 1.21 Å", "top, eV": 0.86}]}, "run_times": ["r²SCAN relaxation of the perfect supercell, in our DFT code (162 atoms): 145 s on 16 vCPUs (AMD EPYC).", "r²SCAN single points at the full cutoff, on the fine mesh with a search for lower electronic states, and on the coarse mesh, in our DFT code, 5 runs (162 to 163 atoms): 302 to 1,543 s each on 32 vCPUs (AMD EPYC, Intel Xeon).", "single points in PBEsol, RPBE, optB86b-vdW, in our DFT code, 2 runs (162 to 163 atoms): 196 to 660 s each on 8 vCPUs (AMD EPYC).", "relaxations of a reference crystal or molecule in each functional, in our DFT code, 8 runs (1 to 9 atoms): 5 to 43 s each on 8 vCPUs (AMD EPYC).", "a search for forms and paths with the learned potential PET-OMat-S 1.0, which only proposes structures (163 atoms): 567 s on 8 vCPUs (AMD EPYC).", "a stretch of the search for the lowest path, which is many r²SCAN relaxations and elastic bands, in our DFT code (163 atoms): 2,608 s on 16 vCPUs (AMD EPYC)."]}